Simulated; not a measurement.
{"property": "how strain changes a point defect's energies", "host": "wurtzite ZnO", "formula": "ZnO", "defect": "Cu on a site of Zn paired with In on a site of Zn", "symbol": "Cu_Zn–In_Zn", "method": "Plane-wave PAW DFT, in a supercell of 300 sites with one k-point at Γ, Gaussian smearing of 0.01 eV and no symmetry, at 0 K and without vibrations, dispersion or spin–orbit coupling. Each charge starts from its own lowest site, structure and spin, which a search of many sites, rebonded shapes and random moves had found in r²SCAN and HSE06, without strain and with an older build. HSE06 relaxed the atoms to 0.005 eV/Å without strain, and to 0.01 at each strain of the series. DD-r²SCAN, r²SCAN and HSEsol each moved the atoms again, without strain. Each method has its own lattice and elastic constants, and its cutoff's middle is 510 eV in HSE06, 570 eV in DD-r²SCAN, 570 eV in r²SCAN and 570 eV in HSEsol. DD-r²SCAN is a dielectric-dependent global hybrid on r²SCAN, whose 23.1% of exact exchange is the inverse of r²SCAN's optical permittivity. Each relaxed cell was searched for lower electronic states, with an open shell's net spin held. A strained one starts from the unstrained structure and magnetic order, so another form may come lower under strain. Dipoles come from the stress less the perfect supercell's, averaged over the defect's own symmetry. Charged formation energies have Kumagai and Oba's correction, with r²SCAN's static permittivity and its slope in the strain. Their dipoles take the band edge's own slope, in place of the program's estimated offset.", "known_error": "Against measurements, and as a share of their mean size, HSE06 missed the volumes of 12 dopants in Si, Ge, GaAs and diamond by 20% on average, the pressure shifts of 16 levels in Si, Ge, GaAs and InP by 19%, and the traceless dipoles of 6 defects in Si and diamond by 26%, with every clear sign right. Most of those levels' shifts are largely the band's own. No other host was checked, and so no oxide or nitride.", "definitions": "Strain and stress are positive in tension. The conventional cell's a lies along x and its b in the plane of x and y, and tensors are listed as xx, yy, zz, yz, xz and xy. The elastic dipole is minus the formation energy's slope in the strain, with the atoms' chemical potentials fixed. The relaxation volume is that energy's slope in the pressure, where 1 Å³ is 6.24 meV/GPa. It's the crystal's change of volume at a fixed number of sites. An atom's listed neighbours are only its nearest, and may leave out bonds that are over about a tenth longer. A charged defect's values depend on where its electrons go, and have the Fermi level tied to the valence band's top unless they name the conduction band. Where a strain splits either edge, dipoles and slopes take its mean, while the series takes the highest valence state and the lowest conduction one. Under biaxial strain the crystal is a film on the named plane with a free face, and under uniaxial stress a bar along the named direction with free sides, both by linear elasticity. Slopes are for the printed orientation under each equivalent plane or direction. The series takes at each sign the one that lowers the energy most, as if the defect could turn. Each charge is oriented and turned by itself, so the difference of two charges' printed slopes needn't be a level's. The values hold only for the printed form and its copies under the host's symmetry. Any form on an unlike site or along an unlike bond (basal instead of along c, or the reverse) wasn't strained, though it can lie close in energy and have slopes of the other sign.", "notes": ["At a biaxial strain of -2% in HSE06, the charge +1 may have changed its form, as its energy is 27 meV lower than the stresses account for.", "At some strains the program doubted the state or energy of the charge +1 (changed_orbitals).", "r²SCAN has no value for the charge 0, since its spin was shared out differently."], "host_crystal": {"space_group": "P6_3mc", "a_b_c_Å": {"HSE06": [3.249, 3.249, 5.221], "DD-r²SCAN": [3.226, 3.226, 5.176], "r²SCAN": [3.236, 3.236, 5.211], "HSEsol": [3.215, 3.215, 5.167]}, "volume_per_atom_Å3": {"HSE06": 11.94, "DD-r²SCAN": 11.66, "r²SCAN": 11.81, "HSEsol": 11.57}, "bulk_modulus_GPa": {"HSE06": 145, "DD-r²SCAN": 158, "r²SCAN": 150, "HSEsol": 158}, "elastic_constants_in_HSE06_GPa": {"C11": 213, "C12": 121, "C13": 105, "C33": 219, "C44": 43, "C66": 46}, "band_gap_eV": {"HSE06": 2.52, "DD-r²SCAN": 3.41, "r²SCAN": 1.26, "HSEsol": 2.48}, "gap_under_pressure_meV_per_GPa": {"HSE06": 16.1, "DD-r²SCAN": 15.4, "r²SCAN": 10.3, "HSEsol": 14.6}, "dipole_to_add_per_unit_charge_for_the_conduction_band_in_HSE06_eV": [1.6, 1.6, 3.6, 0.0, 0.0, 0.0]}, "states": [{"charge": 1, "net_spin_μB": 1, "structure_in_HSE06": {"point_group_within_0.04_Å": "1", "in_words": "One Cu has 3 O at 1.92 to 1.93 Å and 1 O at 2.16 Å, and lies 0.21 Å from a site of Zn, which in the perfect crystal has 4 neighbours at a mean 1.98 Å. One In has 4 O at 2.03 to 2.07 Å, and lies on a site of Zn, which in the perfect crystal has 4 neighbours at a mean 1.98 Å. The largest moments, in μB, are 0.79 on Cu.", "nearest_atoms_Å": ["Cu -0.81 -1.50 0.02", "In 0.81 1.50 -0.02", "O -2.48 -2.23 -0.58", "O 0.88 -2.20 -0.56", "O -0.79 -1.33 1.95", "O -0.87 0.55 -0.65", "O 2.53 0.56 -0.63", "O 0.83 3.46 -0.62", "O 0.83 1.51 2.05"]}, "Bader_charges_and_volumes_in_HSE06": "Cu +1.23 e and 10.8 Å³; In +1.86 e and 13.7 Å³; the perfect host's O -1.31 e and 13.4 Å³; the perfect host's Zn +1.31 e and 10.4 Å³", "elastic_dipole_eV": {"HSE06": [9.8, 7.5, 5.0, -0.7, 0.1, -0.1], "DD-r²SCAN": [10.5, 7.8, 5.6, -0.7, 0.0, -0.1], "r²SCAN": [10.6, 7.7, 5.8, -0.8, 0.0, -0.1], "HSEsol": [10.3, 7.8, 5.3, -0.8, 0.0, -0.1]}, "relaxation_volume_Å3": {"HSE06": 8.1, "DD-r²SCAN": 8.0, "r²SCAN": 8.5, "HSEsol": 7.9}, "relaxation_volume_with_the_Fermi_level_at_the_conduction_band_Å3": {"HSE06": 10.7, "DD-r²SCAN": 10.4, "r²SCAN": 10.2, "HSEsol": 10.2}, "slopes_of_the_formation_energy": {"meV_per_%_of_biaxial_strain": {"(0 0 1)": {"HSE06": -125, "DD-r²SCAN": -126, "r²SCAN": -125, "HSEsol": -127}}, "meV_per_%_of_strain_under_uniaxial_stress": {"[1 0 0]": {"HSE06": -51, "DD-r²SCAN": -54, "r²SCAN": -55, "HSEsol": -53}, "[1 1 0]": {"HSE06": -26, "DD-r²SCAN": -23, "r²SCAN": -20, "HSEsol": -24}, "[0 1 0]": {"HSE06": -28, "DD-r²SCAN": -26, "r²SCAN": -24, "HSEsol": -27}}}}, {"charge": 0, "net_spin_μB": 0, "structure_in_HSE06": {"point_group_within_0.1_Å": "m", "in_words": "One Cu has 2 O at 1.91 Å, and lies 0.54 Å from a site of Zn, which in the perfect crystal has 4 neighbours at a mean 1.98 Å. One In has 4 O at 2.01 to 2.11 Å, and lies 0.16 Å from a site of Zn, which in the perfect crystal has 4 neighbours at a mean 1.98 Å.", "nearest_atoms_Å": ["Cu 0.00 -1.15 -1.36", "In 0.00 1.15 1.36", "O -1.80 -1.66 -1.75", "O 1.80 -1.66 -1.75", "O 0.00 -0.82 0.97", "O 1.70 2.18 0.87", "O -1.70 2.18 0.87", "O 0.00 1.20 3.48"]}, "Bader_charges_and_volumes_in_HSE06": "Cu +0.69 e and 13.1 Å³; In +1.87 e and 13.7 Å³", "elastic_dipole_eV": {"HSE06": [9.5, 8.0, 5.6, -0.6, 0.0, 0.0], "DD-r²SCAN": [9.9, 8.2, 5.0, -0.6, 0.0, 0.0], "HSEsol": [9.5, 7.9, 5.1, -0.6, 0.0, 0.0]}, "relaxation_volume_Å3": {"HSE06": 8.4, "DD-r²SCAN": 7.7, "HSEsol": 7.5}, "slopes_of_the_formation_energy": {"meV_per_%_of_biaxial_strain": {"(0 0 1)": {"HSE06": -121, "DD-r²SCAN": -130, "HSEsol": -123}}, "meV_per_%_of_strain_under_uniaxial_stress": {"[1 0 0]": {"HSE06": -45, "DD-r²SCAN": -48, "HSEsol": -45}, "[1 1 0], [0 1 0]": {"HSE06": -29, "DD-r²SCAN": -30, "HSEsol": -28}}}}], "levels": [{"transition": "(+1/0)", "notes": ["These charges' lowest forms are different centres, on unlike sites, along unlike axes or with their parts exchanged. So this level and its shifts hold only if the defect can move from one to the other."], "above_the_valence_band_eV": {"HSE06": 2.32, "DD-r²SCAN": 2.96, "HSEsol": 2.23}, "growth_of_its_distance_from_the_valence_band_meV_per_GPa": {"HSE06": 2, "DD-r²SCAN": -2, "HSEsol": -2}, "growth_of_its_distance_from_the_conduction_band_meV_per_GPa": {"HSE06": 14, "DD-r²SCAN": 17, "HSEsol": 17}}], "agreement_of_the_methods": "Each of the defect's volumes and slopes has 3 to 4 methods. Of the 11 that aren't close to zero, they agree on every sign, and their range is a median 7% of the largest size.", "series_in_HSE06": {"hydrostatic_pressure": {"volume_change_%": [-1.5, 0.0, 1.5], "pressure_GPa": [2.25, 0.0, -2.1], "band_gap_eV": [2.559, 2.524, 2.489], "charge_+1": {"change_in_formation_energy_meV": [112, 0, -108], "the_same_at_the_conduction_band_meV": [147, 0, -144], "mean_distance_from_Cu_to_its_3_nearest_O_Å": [1.918, 1.925, 1.933], "mean_distance_from_In_to_its_4_nearest_O_Å": [2.045, 2.052, 2.058]}, "charge_0": {"change_in_formation_energy_meV": [113, 0, -116], "mean_distance_from_Cu_to_its_2_nearest_O_Å": [1.911, 1.912, 1.908], "mean_distance_from_In_to_its_4_nearest_O_Å": [2.052, 2.057, 2.062]}, "(+1/0)_between_different_centres_above_the_valence_band_eV": [2.317, 2.316, 2.308]}, "biaxial_strain_on_(0 0 1)": {"strain_%": [-2.0, -1.0, 0.0, 1.0, 2.0], "stress_GPa": [-4.88, -2.39, 0.0, 2.27, 4.43], "volume_change_per_unit_strain": 1.04, "band_gap_eV": [2.508, 2.519, 2.524, 2.523, 2.516], "rise_of_the_valence_top_beyond_its_mean_slope_meV": [2, 1, 0, 1, 3], "charge_+1": {"change_in_formation_energy_meV": [193, 123, 0, -128, -260], "the_same_at_the_conduction_band_meV": [177, 118, 0, -129, -268], "mean_distance_from_Cu_to_its_3_nearest_O_Å": [1.916, 1.922, 1.925, 1.929, 1.933], "mean_distance_from_In_to_its_4_nearest_O_Å": [2.042, 2.047, 2.052, 2.057, 2.063]}, "charge_0": {"change_in_formation_energy_meV": [217, 114, 0, -130, -278], "mean_distance_from_Cu_to_its_2_nearest_O_Å": [1.919, 1.917, 1.912, 1.905, 1.902], "mean_distance_from_In_to_its_4_nearest_O_Å": [2.043, 2.049, 2.057, 2.067, 2.08]}, "(+1/0)_between_different_centres_above_the_valence_band_eV": [2.34, 2.307, 2.316, 2.314, 2.298]}, "uniaxial_stress_along_[1 0 0]_unless_another_is_named": {"strain_%": [-1.0, 0.0, 1.0], "stress_GPa": [-1.33, 0.0, 1.3], "volume_change_per_unit_strain": 0.29, "band_gap_eV": [2.506, 2.524, 2.507], "rise_of_the_valence_top_beyond_its_mean_slope_meV": [17, 0, 16], "charge_+1": {"direction": ["[1 1 0]", null, "[1 0 0]"], "change_in_formation_energy_meV": [42, 0, -36], "the_same_at_the_conduction_band_meV": [24, 0, -53], "mean_distance_from_Cu_to_its_3_nearest_O_Å": [1.924, 1.925, 1.927], "mean_distance_from_In_to_its_4_nearest_O_Å": [2.05, 2.052, 2.053]}, "charge_0": {"direction": ["[1 1 0]", null, "[1 0 0]"], "change_in_formation_energy_meV": [27, 0, -45], "mean_distance_from_Cu_to_its_2_nearest_O_Å": [1.917, 1.912, 1.915], "mean_distance_from_In_to_its_4_nearest_O_Å": [2.054, 2.057, 2.059]}, "(+1/0)_between_different_centres_above_the_valence_band_eV": [2.301, 2.316, 2.307]}}, "run_times": ["HSE06 relaxation and search for lower states of the perfect supercell, in the DFT code (300 atoms): 42 s on one H200.", "HSE06 relaxation and search for lower states, in the DFT code, 3 runs (300 atoms): 65 to 130 s each on one H100.", "HSE06 relaxations and searches for lower states under strain of the perfect supercell, in the DFT code, 4 runs (300 atoms): 83 to 149 s each on one H200.", "HSE06 relaxations and searches for lower states under strain, in the DFT code, 2 runs (300 atoms): 448 to 729 s each on one H100.", "DD-r²SCAN relaxation and search for lower states of the perfect supercell, in the DFT code (300 atoms): 66 s on one H200.", "DD-r²SCAN relaxation and search for lower states, in the DFT code, 2 runs (300 atoms): 92 to 170 s each on one H100.", "r²SCAN relaxation and search for lower states of the perfect supercell, in the DFT code (300 atoms): 86 s on 32 vCPUs (AMD EPYC).", "r²SCAN relaxation and search for lower states, in the DFT code, 2 runs (300 atoms): 546 to 658 s each on 32 vCPUs (AMD EPYC 9755).", "HSEsol relaxation and search for lower states of the perfect supercell, in the DFT code (300 atoms): 69 s on one H100.", "HSEsol relaxation and search for lower states, in the DFT code, 2 runs (300 atoms): 80 to 137 s each on one H100."]}